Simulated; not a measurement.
{"what": "One Ar atom of 25 eV hits amorphous SiO₂ with 4.1 Si–CH₃ per nm², along the normal, as an ion from a plasma would", "aimed_at": "point 2 of an evenly scattered sequence", "series": "Other records change one of the energy, the projectile, the angle, the aim and the surface.", "method": "Born–Oppenheimer dynamics on r²SCAN forces from plane-wave PAW DFT in VASP, at a cutoff of 400 eV, with the PAW files O_GW_new, Si_GW, H_GW, C_GW_new and Ar_GW, the Γ point, Gaussian smearing of 0.08 eV and no dipole correction. Our script moved the atoms by velocity Verlet, with a varying time step. The slab was relaxed in r²SCAN, to forces of 0.09 eV/Å, and starts at rest, with no thermal or zero-point motion. The Ar arrives as a neutral atom with 25 eV far from the surface, and stands for an ion that has been neutralised on its way in. The atoms at the slab's back are on weak springs, with friction and a mass of at least 16 daltons, so that they take up the shock as a deep solid would. Atoms over 6.8 Å to the side of the first contact have a weaker friction, which takes up what would have spread sideways, unless the projectile has touched them or they're off their sites. Spin-polarised states are tried as atoms come loose. They're also tried every 70 steps while a bond is broken. If a trial's state is lower, and the atom or group that gains the moment is loose, that gets the difference back as motion, having been pulled back by too high a state. Otherwise the difference is lost. Whatever comes clear of the slab is taken out of the cell, and its energy is corrected for the rest of its way by calculating it and the slab apart. The run ends 60 fs after the last atom had 1 eV or was on its way out, or at a limit of time or steps. It goes on for up to 510 fs after the hardest collision while a halogen, or a projectile heavier than He, is driven in and most of the energy is potential, since it may then rebound. If a bond has changed, an atom other than H is over 2 Å from its place, or the slab has gained or lost an atom, it's then relaxed with its back held, which is a sudden quench.", "surface": "The slab was cut from a glass that the learned potential PET-MAD-S 1.6 quenched from the melt, and that r²SCAN+rVV10 relaxed to zero stress. Its lower part is held, and the cut bonds there are capped with H or OH. That potential chose which silanols to condense, and annealed the top, and r²SCAN+rVV10 then chose among several forms. CH₃ took the place of every silanol's OH, and one Si bears two. This is one patch of 1.5 nm² of one glass, whose sites differ from each other and from other patches'. It has strained small rings, and hollows about 5 Å deep. Its CH₃ are crowded, so taking one off can also release strain. For this impact it was repeated sideways, to 2 times the area. The cell is Si₅₈C₁₂O₁₀₈H₄₈, over 290 Å², and 11.3 Å thick. Here only 38 atoms count as its back, and the rest are free.", "known_errors": "This is one trajectory, and no yield or mean. The first collision changes smoothly with the aim and the energy, but what leaves and what damage stays can change wholly with a shift of a few tenths of an Å, as a real surface's vibrations would bring. The surface is undamaged, where one under a plasma is soon disordered. The electrons stay in their ground state, so an ion's neutralisation energy and any heating of the electrons are left out. Along the part of its path that lies no more than 1 Å outside the slab, Lindhard and Scharff's formula puts the projectile's loss to them at 3.1 eV (13% of its energy), which is only a rough guide for so slow an atom, and ignores the slab's gap, which should lessen it. The usual cells' sizes and frictions were tested with the learned potential NEP89 and a ZBL repulsion, on 780 impacts of Ar at 25 to 75 eV on 13 surfaces, against cells of about 800 to 1,500 atoms, which for the amorphous ones were wider but no deeper. The projectile's fate was the same in 97%, and the energy that it kept differed by a mean 0.4% of the impact's. Where either cell lost an atom off its top, both lost as many in about 70%. The counts of broken bonds differed by 28% of their mean. This sort of impact hasn't been checked against measurements.", "doubts": ["Some of these results are doubtful; see the notes after them."], "depths": "Depths count down from the host's top, which is the highest atom of its own elements in the slab at rest, outside any loose molecule, and are negative above that. Bonds are judged by distance.", "first_atoms_near_the_line_of_flight_in_r²SCAN": [{"atom": "O", "depth_Å": 3.16, "off_the_line_by_Å": 1.54, "bonded_to": "2 Si", "its_shortest_bond_Å": 1.64, "Bader_charge_e": -1.62}, {"atom": "O", "depth_Å": 5.81, "off_the_line_by_Å": 1.4, "bonded_to": "2 Si", "its_shortest_bond_Å": 1.62, "Bader_charge_e": -1.63}, {"atom": "O", "depth_Å": 5.47, "off_the_line_by_Å": 1.81, "bonded_to": "2 Si", "its_shortest_bond_Å": 1.62, "Bader_charge_e": -1.62}, {"atom": "Si", "depth_Å": 5.79, "off_the_line_by_Å": 1.9, "bonded_to": "4 O", "its_shortest_bond_Å": 1.62, "Bader_charge_e": 3.23}], "outcome_in_r²SCAN": "The Ar is reflected, and keeps 1.96 eV (7.8% of its energy). Nothing else leaves within 525 fs. No bond is left broken or new.", "the_trajectory_in_r²SCAN": {"fs": 525, "steps": 359, "the_projectile's_greatest_depth_Å": 4.8, "its_closest_approaches_Å": {"C": 3.19, "H": 2.2, "O": 1.88, "Si": 1.68}, "what_came_clear": [{"what": "Ar", "through": "the top", "clear_after_fs": 465, "kinetic_energy_far_away_eV": 1.96, "degrees_from_the_normal": 34, "turned_by_degrees": 146, "cost_of_the_rest_of_its_way_when_taken_out_eV": 0.01}], "greatest_kinetic_energy_of_one_of_the_slab's_atoms_eV": {"O": {"in_the_trajectory": 3.75, "from_a_head-on_collision_of_two_free_atoms": 20.42}, "Si": {"in_the_trajectory": 1.85, "from_a_head-on_collision_of_two_free_atoms": 24.24}, "C": {"in_the_trajectory": 0.18, "from_a_head-on_collision_of_two_free_atoms": 17.77}, "H": {"in_the_trajectory": 0.1, "from_a_head-on_collision_of_two_free_atoms": 2.4, "note": "This leaves out the H atoms at the slab's back, which were given a mass of 16 daltons."}}, "where_the_energy_is_at_the_end_eV": {"the_motion_of_all_that_left": 1.96, "the_motion_of_all_that_stayed": 3.25, "potential_energy": 3.37, "taken_up_by_friction": 17.34, "lost_by_the_total's_error": -0.92}, "some_steps": {"columns": ["fs", "the projectile's depth, Å", "its kinetic energy, eV", "its nearest atom, Å", "the slab's kinetic energy, eV", "the potential energy, eV"], "rows": [[1.2, -2.29, 25.02, "H 3.03", 0.0, -0.02], [7.1, -1.64, 25.02, "H 2.83", 0.0, -0.02], [13.0, -0.99, 25.02, "H 2.78", 0.0, -0.03], [18.9, -0.34, 25.03, "H 2.87", 0.01, -0.04], [24.8, 0.31, 25.04, "H 3.10", 0.01, -0.02], [30.7, 0.95, 24.83, "O 2.69", 0.01, 0.18], [36.7, 1.6, 23.68, "O 2.21", 0.06, 1.28], [42.9, 2.25, 20.81, "O 1.94", 0.78, 3.43], [72.2, 4.65, 3.25, "Si 1.69", 7.12, 14.65], [106.7, 4.55, 1.03, "O 2.51", 8.1, 13.19], [243.2, 1.51, 1.96, "H 2.43", 6.72, 6.93], [340.7, -0.79, 1.94, "H 2.31", 5.51, 5.19], [465.2, -3.9, 1.97, "H 3.39", 3.79, 3.99], [505.7, null, null, null, 3.69, 3.29]]}}, "the_hardest_collision": {"about": "The step with the greatest force on the projectile, before anything had left. Its potential energy counts from the slab at rest and the projectile far away, and is a single point in each method on r²SCAN's structures.", "fs": 72.2, "depth_Å": 4.65, "nearest_atom": "Si", "distance_Å": 1.69, "r²SCAN_force_eV_per_Å": 27.1, "the_projectile's_kinetic_energy_eV": 3.25, "potential_energy_eV": {"r²SCAN": 14.67, "r²SCAN+rVV10": 14.46, "PBEsol": 13.79, "RPBE": 15.18, "HSE06": 14.75}, "the_methods'_spread": "1.39 eV, which is 6% of the impact's energy"}, "starting_structure": {"about": "36 atoms at and beneath the first contact, relaxed in r²SCAN. All places are in Cartesian Å, with x and y from the aim, and z from the host's top. The line of flight crosses x = y = 0 at z = 3.84.", "cell": [[11.864, 12.041, 0.0], [-12.232, 12.041, 0.0], [0.0, 0.0, 25.3]], "r²SCAN_gap_on_these_k-points_eV": 6.16, "atoms": ["H 3.73 -0.25 1.82", "H 4.34 1.29 1.21", "H -2.54 3.40 1.06", "H 2.62 0.88 1.05", "H -4.32 -0.47 1.04", "C 3.64 0.48 1.01", "C -3.55 3.10 0.78", "C -4.19 -1.45 0.57", "H -3.52 2.08 0.40", "H -3.12 -1.56 0.33", "H 2.82 3.17 0.05", "O 1.26 -3.63 -0.43", "O 2.71 -1.59 -0.48", "O -1.04 -4.74 -0.53", "Si 3.86 -0.46 -0.55", "Si 2.69 -3.12 -1.00", "Si 0.09 -4.02 -1.45", "O -1.52 4.92 -1.67", "O 3.54 0.43 -1.93", "O -4.80 -0.50 -2.05", "O -0.47 -2.68 -2.19", "O 2.59 -3.12 -2.67", "Si -2.33 3.91 -2.69", "O -1.83 2.35 -2.81", "O -2.93 -2.49 -3.04", "O -1.51 -0.31 -3.16", "Si -1.44 -1.95 -3.26", "Si 4.09 0.10 -3.43", "Si -2.19 1.06 -3.75", "O -3.81 0.97 -3.87", "O 3.05 0.32 -4.65", "O -0.99 -2.43 -4.73", "O -1.65 1.30 -5.27", "O 0.93 1.55 -5.47", "Si 1.88 0.28 -5.79", "O 0.94 -1.04 -5.81"]}, "notes_on_the_results": {"doubts": ["The total energy rose by up to 0.93 eV (4% of the impact's energy)."]}, "run_times": ["r²SCAN relaxation in VASP, 2 runs (226 atoms): 3,784 to 5,189 s each on 32 vCPUs (AMD EPYC).", "single points of a free atom or molecule in VASP, in several spin states (r²SCAN) (1 atoms): 32 s on 16 vCPUs (AMD EPYC).", "a leg of a r²SCAN trajectory in VASP, 7 runs (227 atoms): 5,108 to 7,942 s each on 32 vCPUs (AMD EPYC, Intel Xeon).", "single points in VASP (r²SCAN, r²SCAN+rVV10, PBEsol, RPBE), 2 runs (226 to 227 atoms): 913 to 1,049 s each on 32 vCPUs (AMD EPYC).", "single points of a free atom or molecule in VASP, in several spin states (r²SCAN, r²SCAN+rVV10, PBEsol, RPBE) (1 atoms): 54 s on 16 vCPUs (AMD EPYC).", "r²SCAN single point in VASP, with Bader's charges by critic2 (226 atoms): 591 s on 32 vCPUs (Intel Xeon).", "single points in VASP (r²SCAN, HSE06), 2 runs (226 to 227 atoms): 3,612 to 3,709 s each on 32 vCPUs (AMD EPYC).", "single points of a free atom or molecule in VASP, in several spin states (r²SCAN, HSE06) (1 atoms): 52 s on 16 vCPUs (AMD EPYC)."]}